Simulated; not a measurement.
{"material": "P4₂/mnm CoGa₃(111) on P-3m1 SrMg₂As₂(0001)", "family": "metals on semiconductors and insulators", "design": {"substrate": "SrMg2As2", "film": "CoGa3", "fit": 1}, "method": "One abrupt interface between two stoichiometric slabs in vacuum, at 0 K, with the film strained to the substrate. Indices are on the axes of each space group's standard setting. Each crystal was relaxed beforehand in r²SCAN+rVV10 in VASP. The learned potential PET-MAD ranked its faces and endings, and with D3 chose the arrangement, and but for magnetic metals and some other magnets set the film's thinning and inner displacements and each slab's far face, which DFT holds as they are. r²SCAN+rVV10 in our DFT code (PAW, 480 eV, dipole correction) relaxed up to 6 Å on each side of the interface, and the same atoms of each slab alone, for up to three pairs of endings. The values are those of the pair with the highest work of separation less the cost of its two cuts, which is the potential's less what the bare slabs gain in DFT. Band edges are those of the unstrained bulk crystals in HSE06, plus any spin–orbit shift from r²SCAN in VASP, lined up by the atoms' potentials in each slab's middle, and followed to the interface along any field there.", "check_against_measurements": {"summary": "The barriers were compared with published measurements on 249 pairs, whatever face was measured and with a pair's two barriers related by its measured gap, and were 0.45 eV off for electrons and 0.53 for holes (root mean square), with the largest misses on wide gaps. Their differences between two substrates under one metal beat predicting none, though for electrons only narrowly without the gaps of over 5 eV, but those between two metals on one substrate didn't: they were 0.44 eV off against 0.38, though 70% of those measured at 0.2 eV or more had the right sign. The works were compared with those of 62 pairs, mostly from liquid drops on ceramics or glass and then raised by 28% (the median by which the solid metals' calculated surface energies exceed their liquids' measured surface tensions), and were 0.76 J/m² too high on average, most of all on nitrides, SiC and diamond, and their differences were worse than predicting none (1.04 against 0.54 J/m²). The dipole is unchecked. Where two metals' barriers were calculated to differ by 0.65 eV or more, the measured difference was typically a third of that, so a ranking of metals is the calculation's, and may not hold in real contacts. The 25 electron barriers that were calculated at 0.6 eV or less, with 1.5 eV or more for holes, were 0.5 eV too low on average. About a fifth of the library was added after this comparison: most of its magnets, ordered alloys and semimetals, every crystal of over 24 atoms, and those with Pr, Nd or a noble gas. Eleven electron barriers with those metals, seven of them Cr's, were then 0.77 eV off, or 0.43 without Cr on BN, which was 2.2 eV too low. Three more were stopped unfinished.", "properties": {"electron barrier": {"bar": "missed, with an error in a change of substrate of 0.63 eV, against a bar of 0.40 and 1.31 for predicting no change", "least_change_taken_as_resolved": "0.65 eV"}, "hole barrier": {"bar": "missed, with an error in a change of substrate of 0.80 eV, against a bar of 0.40 and 1.71 for predicting no change", "least_change_taken_as_resolved": "0.8 eV"}}, "failed": {"a barrier's change between two metals on one substrate": "an error of 0.44 eV, against a bar of 0.40 and 0.38 for predicting no change", "work of separation": "an error in a change of 1.04 J/m², against a bar of 0.45 and 0.54 for predicting no change"}}, "known_limit": "Against measurements of liquid metals on crystals with a gap, this method's works of separation did worse than predicting no change. They are those of ideal, clean faces, and can be many times the measured ones, above all on diamond, SiC and nitrides.", "warnings": ["Nothing tests how far the two crystals would react in time, or whether this interface could be grown. Other faces, endings or oxygen contents can give very different values."], "substrate": {"formula": "SrMg2As2", "space_group": "P-3m1", "lattice_lengths_A": [4.402, 4.402, 7.389], "face": "(0001)", "cells_in_the_ending": 1, "outer_planes_before_relaxing": "Mg, As at 0.8 Å, Sr at 2.7 Å", "on_the_relaxed_bare_face": "each element's outermost atom lies at a depth of 0.0 Å for Mg, 0.6 Å for As and 2.6 Å for Sr", "hse06_gap_eV": 1.86, "r2scan_rvv10_gap_without_spin_orbit_coupling_eV": 1.7, "spin_orbit_coupling_included": true, "bare_ionisation_energy_eV": 4.18, "bare_electron_affinity_eV": 2.33}, "film": {"formula": "CoGa3", "space_group": "P4_2/mnm", "lattice_lengths_A": [6.161, 6.161, 6.355], "face": "(111)", "cells_in_the_ending": 1, "outer_planes_before_relaxing": "CoGa₂, Co₂Ga₃ at 0.9 Å, Ga at 1.1 Å, CoGa₂ at 1.8 Å", "on_the_relaxed_bare_face": "each element's outermost atom lies at a depth of 0.0 Å for Ga and 0.2 Å for Co", "note": "The lattice lengths are the unstrained crystal's, and the bare levels the strained film's.", "bare_work_function_eV": 4.64}, "fit": "1 cell of CoGa₃(111) on 4 of SrMg₂As₂(0001), with [10-1] along [11-20], in 67.1 Å² and 124 atoms; the film is strained by +1.1% and −1.0% in the plane and +0.1% along its normal", "values": {"electron_barrier_eV": 0.74, "hole_barrier_eV": 1.11, "work_of_separation_J_per_m2": 1.06, "shortest_distance_across_A": 2.55, "interface_dipole_eV": 1.57}, "standard_errors": {"work_of_separation_J_per_m2": 0.02, "electron_barrier_eV": 0.03, "hole_barrier_eV": 0.03, "interface_dipole_eV": 0.06, "shortest_distance_across_A": 0.04}, "definitions": {"electron_barrier_eV": "The substrate's conduction edge less the Fermi level.", "hole_barrier_eV": "The Fermi level less the substrate's valence edge.", "work_of_separation_J_per_m2": "The energy to part the interface into two relaxed slabs, with the film still strained.", "shortest_distance_across_A": "The shortest distance between an atom of the substrate and one of the film.", "interface_dipole_eV": "How far joining raises the film's levels against the substrate's, from where a common vacuum level puts them.", "standard_errors": "Rough allowances for tied endings, a field in a slab, charge in r²SCAN's bands or a semimetal's gap on the k-mesh. They aren't statistical, and leave out the method's own error."}, "search": ["the learned potential PET-MAD, with D3's dispersion, relaxed 48 placings of 3 pairs of endings, and has a work of separation of 1.07 J/m² for this one", "SrMg₂As₂ ends, before relaxing and in one cell of its face, in Mg, As at 0.8 Å, Sr at 2.7 Å", "CoGa₃ ends, before relaxing and in one cell of its face, in CoGa₂, Co₂Ga₃ at 0.9 Å, Ga at 1.1 Å, CoGa₂ at 1.8 Å"], "other_endings": ["in the same DFT with CoGa₃ ending in Ga₂, CoGa₂ at 1.0 Å, Co₂Ga₃ at 1.8 Å, Ga at 2.0 Å (the cut goes through a plane of Ga₄, and leaves it partly filled, with Ga₂), which ranks 0.03 J/m² behind: electron barrier 0.68 eV, hole barrier 1.17 eV, dipole +1.46 eV and work of separation 1.11 J/m², with a bare work function of 4.46 eV for CoGa₃ and Ga–As nearest across (its joined cell's furthest atom, of Mg, moved 0.94 Å)", "in the same DFT with CoGa₃ ending in Ga₃, Ga at 0.3 Å, CoGa₂ at 1.1 Å, Co₂Ga₃ at 1.9 Å, which ranks 0.12 J/m² behind: electron barrier 0.80 eV, hole barrier 1.06 eV, dipole +1.29 eV and work of separation 0.94 J/m², with a bare work function of 4.41 eV for CoGa₃ and Ga–Mg nearest across (its joined cell's furthest atom, of Ga, moved 0.59 Å)", "another pair of endings ties with the first, in this ranking or in the potential's alone, so its values could have come first"], "bonding": "shortest distance across 2.55 Å (Co–Mg, the film's atom first); contacts within 1.17 times their covalent radii and 0.7 Å of both atoms' shortest: Co–Mg 3.0 per nm² at 2.55–2.57 Å, Ga–As 3.0 per nm² at 2.65–2.74 Å, Co–As 1.5 per nm² at 2.69 Å, Ga–Mg 11.9 per nm² at 2.73–3.02 Å", "structure": {"cell_A": [[8.804, 0.0, 0.0], [-4.402, 7.624, 0.0], [0.0, 0.0, 50.4]], "symbols": "Mg As Sr As Mg Mg As Sr As Mg Mg As Sr As Mg Mg As Sr As Mg Mg As Sr As Mg Mg As Sr As Mg Mg As Sr As Mg Mg As Sr As Mg Mg As Sr As Mg Mg As Sr As Mg Mg As Sr As Mg Mg As Sr As Mg Ga Ga Ga Ga Ga Ga Co Ga Co Co Ga Ga Ga Co Ga Ga Ga Ga Ga Ga Ga Ga Co Ga Co Co Ga Ga Ga Co Ga Ga Ga Ga Ga Ga Ga Ga Co Ga Co Co Ga Ga Ga Co Ga Ga Ga Ga Ga Ga Ga Ga Co Ga Co Co Ga Ga Ga Co Ga Ga", "substrate_atoms": 60, "positions_from_the_learned_potential_A": [[2.2, 1.27, 7.48], [-0.0, 2.54, 8.06], [0.0, 0.0, 10.07], [2.2, 1.27, 11.99], [-0.0, 2.54, 12.8], [2.2, 1.27, 14.7], [-0.0, 2.54, 15.5], [0.0, 0.0, 17.44], [2.2, 1.27, 19.38], [-0.0, 2.54, 20.19], [2.2, 1.27, 22.09], [0.01, 2.53, 22.92], [4.42, 7.57, 24.86], [2.23, 1.3, 27.08], [-0.06, 2.58, 27.15], [-0.0, 5.09, 7.48], [-2.2, 6.36, 8.06], [-2.2, 3.82, 10.07], [-0.0, 5.08, 11.99], [-2.2, 6.35, 12.8], [-0.0, 5.08, 14.7], [-2.2, 6.35, 15.5], [-2.2, 3.81, 17.44], [-0.0, 5.08, 19.38], [-2.2, 6.35, 20.19], [-0.0, 5.08, 22.09], [-2.21, 6.36, 22.89], [6.59, 3.83, 24.73], [0.03, 5.05, 26.43], [-1.91, 6.22, 27.62], [6.6, 1.27, 7.48], [4.4, 2.54, 8.06], [4.4, 0.0, 10.07], [6.6, 1.27, 11.99], [4.4, 2.54, 12.8], [6.6, 1.27, 14.7], [4.4, 2.54, 15.5], [4.4, -0.0, 17.44], [6.6, 1.27, 19.38], [4.4, 2.54, 20.19], [6.6, 1.27, 22.09], [4.4, 2.54, 22.9], [4.36, 0.01, 24.8], [6.54, 1.24, 26.56], [4.64, 2.66, 27.68], [4.4, 5.09, 7.48], [2.2, 6.36, 8.06], [2.2, 3.82, 10.07], [4.4, 5.08, 11.99], [2.2, 6.35, 12.8], [4.4, 5.08, 14.7], [2.2, 6.35, 15.5], [2.2, 3.81, 17.44], [4.4, 5.08, 19.38], [2.2, 6.35, 20.19], [4.4, 5.08, 22.09], [2.21, 6.36, 22.9], [2.28, 3.84, 24.83], [4.37, 5.27, 27.14], [1.86, 6.27, 27.83], [4.16, 3.46, 42.92], [6.39, 2.21, 42.63], [4.2, 6.02, 42.63], [-0.41, 0.83, 42.27], [1.65, 5.55, 41.55], [4.71, 0.25, 41.57], [-0.67, 5.76, 41.33], [6.1, 4.58, 41.09], [4.97, 2.41, 40.65], [3.65, 4.69, 40.65], [-0.12, 3.48, 41.09], [-2.36, 7.38, 41.09], [2.57, 2.55, 40.68], [0.59, 1.4, 40.14], [6.98, 1.59, 39.8], [3.95, 6.84, 39.8], [-0.4, 5.9, 39.1], [2.15, 4.8, 38.91], [4.3, 1.04, 38.92], [4.8, 3.83, 38.76], [1.71, 0.48, 38.18], [0.34, 2.84, 38.18], [8.11, 0.66, 37.82], [1.71, 7.15, 37.35], [0.68, 4.96, 37.13], [-0.69, 7.32, 37.14], [4.4, 6.14, 37.14], [6.6, 2.33, 37.14], [-1.73, 5.13, 36.92], [5.1, 4.0, 36.46], [2.69, 4.11, 36.22], [4.04, 1.82, 36.21], [-0.34, 0.83, 35.51], [-2.16, 7.44, 35.34], [0.04, 3.62, 35.34], [0.42, 6.4, 35.16], [6.2, 3.14, 34.45], [4.85, 5.43, 34.47], [3.78, 3.25, 34.25], [1.82, 2.08, 33.83], [-3.64, 7.55, 33.55], [-0.58, 2.29, 33.57], [4.5, 1.14, 33.42], [2.26, 4.92, 33.54], [7.16, 0.1, 33.29], [0.79, 6.58, 32.85], [-1.63, 6.72, 32.62], [-0.27, 4.41, 32.54], [4.08, 3.55, 31.98], [6.71, 2.42, 31.84], [4.54, 6.23, 31.72], [0.5, 1.42, 31.61], [1.86, 5.65, 30.78], [4.96, 0.33, 30.69], [-0.58, 5.83, 30.6], [-2.5, 4.59, 30.12], [5.17, 2.56, 30.21], [3.92, 4.86, 29.92], [0.16, 3.79, 29.67], [2.42, 0.0, 30.01], [2.81, 2.7, 29.73], [0.83, 1.55, 29.34], [7.04, 1.55, 29.12], [4.19, 7.08, 29.18]], "relaxed_positions_A": [[2.2, 1.27, 7.48], [-0.0, 2.54, 8.06], [0.0, 0.0, 10.07], [2.2, 1.27, 11.99], [0.0, 2.54, 12.8], [2.2, 1.27, 14.7], [0.0, 2.54, 15.5], [0.0, 0.0, 17.44], [2.2, 1.27, 19.38], [0.0, 2.54, 20.19], [2.2, 1.27, 22.09], [0.01, 2.54, 22.9], [4.41, 7.58, 24.86], [2.23, 1.3, 27.07], [-0.05, 2.58, 27.18], [-0.0, 5.09, 7.48], [-2.2, 6.36, 8.06], [-2.2, 3.82, 10.07], [0.0, 5.08, 11.99], [-2.2, 6.35, 12.8], [0.0, 5.08, 14.7], [-2.2, 6.35, 15.5], [-2.2, 3.81, 17.44], [0.0, 5.08, 19.38], [-2.2, 6.35, 20.19], [0.0, 5.08, 22.09], [-2.21, 6.36, 22.89], [6.59, 3.85, 24.76], [0.04, 5.06, 26.5], [-1.92, 6.23, 27.7], [6.6, 1.27, 7.48], [4.4, 2.54, 8.06], [4.4, 0.0, 10.07], [6.6, 1.27, 11.99], [4.4, 2.54, 12.8], [6.6, 1.27, 14.7], [4.4, 2.54, 15.5], [4.4, 0.0, 17.44], [6.6, 1.27, 19.38], [4.4, 2.54, 20.19], [6.6, 1.27, 22.09], [4.4, 2.55, 22.89], [4.35, 0.02, 24.82], [6.54, 1.27, 26.51], [4.64, 2.65, 27.72], [4.4, 5.09, 7.48], [2.2, 6.36, 8.06], [2.2, 3.82, 10.07], [4.4, 5.08, 11.99], [2.2, 6.35, 12.8], [4.4, 5.08, 14.7], [2.2, 6.35, 15.5], [2.2, 3.81, 17.44], [4.4, 5.08, 19.38], [2.2, 6.35, 20.19], [4.4, 5.08, 22.09], [2.21, 6.36, 22.89], [2.28, 3.85, 24.85], [4.38, 5.28, 27.15], [1.9, 6.33, 27.8], [4.15, 3.45, 42.94], [6.38, 2.2, 42.65], [4.2, 6.01, 42.65], [-0.41, 0.82, 42.29], [1.65, 5.54, 41.58], [4.7, 0.24, 41.59], [-0.68, 5.75, 41.35], [6.09, 4.57, 41.11], [4.96, 2.4, 40.67], [3.64, 4.68, 40.67], [-0.12, 3.47, 41.11], [-2.37, 7.37, 41.11], [2.56, 2.54, 40.7], [0.58, 1.39, 40.16], [6.98, 1.58, 39.82], [3.94, 6.83, 39.82], [-0.41, 5.89, 39.12], [2.15, 4.79, 38.93], [4.3, 1.03, 38.94], [4.8, 3.82, 38.78], [1.71, 0.47, 38.2], [0.34, 2.83, 38.2], [8.1, 0.65, 37.84], [1.71, 7.14, 37.37], [0.68, 4.95, 37.15], [-0.7, 7.31, 37.16], [4.39, 6.13, 37.16], [6.6, 2.32, 37.16], [-1.73, 5.12, 36.94], [5.09, 3.99, 36.48], [2.68, 4.1, 36.24], [4.03, 1.81, 36.23], [-0.35, 0.82, 35.53], [-2.17, 7.43, 35.36], [0.04, 3.61, 35.36], [0.41, 6.39, 35.19], [6.2, 3.13, 34.47], [4.84, 5.42, 34.49], [3.77, 3.23, 34.25], [1.8, 2.06, 33.89], [-3.63, 7.54, 33.55], [-0.59, 2.28, 33.57], [4.51, 1.14, 33.35], [2.27, 4.9, 33.51], [7.15, 0.07, 33.34], [0.77, 6.56, 32.85], [-1.63, 6.7, 32.64], [-0.28, 4.39, 32.54], [4.11, 3.54, 31.98], [6.72, 2.4, 31.83], [4.58, 6.22, 31.72], [0.51, 1.41, 31.62], [1.82, 5.61, 30.71], [5.03, 0.25, 30.64], [-0.64, 5.8, 30.62], [-2.53, 4.54, 30.13], [5.14, 2.5, 30.23], [3.91, 4.84, 29.95], [0.16, 3.78, 29.68], [2.49, 0.08, 30.03], [2.79, 2.73, 29.73], [0.81, 1.53, 29.35], [7.0, 1.51, 29.11], [4.18, 7.05, 29.23]], "largest_force_eV_per_A": 0.04}, "run_times": ["structure search with the learned potential PET-MAD and D3 (124 atoms): 257 s on 16 vCPUs (AMD EPYC).", "r²SCAN+rVV10 potentials and edges of a bulk crystal in our DFT code (5 atoms): 5 s on 16 vCPUs (AMD EPYC).", "HSE06 band edges of a bulk crystal in our DFT code (5 atoms): 12 s on 16 vCPUs (AMD EPYC).", "r²SCAN+rVV10 relaxation of a slab in our DFT code, 7 runs (60 to 124 atoms): 33 to 463 s each on 16 vCPUs (Intel Xeon).", "r²SCAN+rVV10 single point of a slab in our DFT code, 7 runs (60 to 124 atoms): 105 to 706 s each on 16 vCPUs (Intel Xeon)."]}